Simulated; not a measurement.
{"material": "amorphous Ge₃₉Si₁₃Se₄₈", "family": "chalcogenide glasses", "design": {"Ge": 39, "As": 0, "Sb": 0, "Si": 13, "Ga": 0, "chalcogens": {"Se": 100}}, "nominal_atomic_percent": {"Ge": 39, "Si": 13, "Se": 48.0}, "method": "One small cell of this glass, which a learned potential quenched from the melt. r²SCAN-D3 in the DFT code relaxed the atoms without spin, in a cell whose volume the potential had set, and HSE06 was run on the result. A gap lies between a cell's highest filled and lowest empty levels at Γ. The gap without tail states leaves about four orbitals per hundred atoms out of each band. The formation energy is from the elements' crystals, with no correction. The quench is many orders of magnitude faster than any real melt's, and the glass has no hydrogen or pores, so a deposited film may be denser or lighter. This composition may crystallise or unmix when it is really melted. In tests r²SCAN-D3 lowered the potential's resting cells by 20 to 75 meV/atom, so the potential's structures are approximate.", "check_against_measurements": "None of these values has been checked against measurements.", "atoms_in_the_cell": {"Ge": 31, "Se": 38, "Si": 11}, "shows_crystalline_order": false, "formation_energy_ev_per_atom": -0.145, "r2scan_gap_ev": 1.026, "r2scan_gap_without_tail_states_ev": 1.589, "hse06_gap_ev": 1.367, "hse06_gap_without_tail_states_ev": 1.973, "relaxation": {"converged": true, "steps": 24, "energy_change_ev": -2.803, "largest_force_left_ev_per_angstrom": 0.035}, "structure_from_the_learned_potential": {"cubic_cell_side_angstrom": 13.015, "positions_angstrom": {"Ge": [[0.942, 10.757, 12.57], [10.292, 5.855, 8.626], [5.226, 2.341, 4.162], [0.658, 9.982, 1.95], [10.097, 10.019, 0.415], [4.815, 2.26, 10.323], [5.592, 7.088, 4.388], [10.006, 7.695, 12.553], [11.372, 0.39, 12.667], [6.026, 5.985, 12.555], [2.514, 5.093, 12.125], [6.593, 11.698, 11.786], [11.463, 1.663, 10.327], [2.81, 3.579, 7.536], [4.647, 4.645, 11.01], [4.152, 11.256, 9.135], [8.426, 7.273, 7.628], [5.098, 5.869, 8.897], [12.225, 7.189, 11.376], [6.646, 1.252, 11.76], [6.717, 7.746, 9.295], [12.131, 6.764, 3.61], [7.918, 7.031, 11.346], [2.749, 7.009, 5.987], [6.72, 4.605, 1.413], [6.413, 10.118, 8.713], [11.958, 3.895, 9.197], [2.857, 11.931, 11.267], [0.279, 4.953, 11.038], [9.634, 8.104, 4.128], [1.86, 11.611, 3.482]], "Se": [[2.687, 6.035, 8.347], [11.544, 7.858, 9.212], [5.081, 4.928, 3.101], [2.372, 1.408, 11.0], [2.705, 4.495, 5.15], [12.32, 3.519, 12.742], [12.343, 4.3, 3.654], [11.631, 11.038, 11.733], [9.272, 1.941, 1.474], [3.985, 12.957, 7.428], [7.46, 8.013, 2.719], [2.787, 9.639, 7.924], [7.597, 2.67, 4.731], [0.774, 11.925, 5.64], [4.707, 7.885, 0.319], [1.428, 8.536, 11.439], [11.285, 10.09, 2.53], [3.854, 10.602, 4.423], [2.637, 3.588, 0.994], [9.105, 5.469, 4.689], [6.651, 9.954, 6.262], [0.236, 3.133, 7.234], [8.965, 5.051, 10.512], [0.147, 6.89, 6.054], [0.442, 0.433, 1.083], [4.396, 11.705, 0.014], [8.603, 10.81, 9.766], [1.453, 7.631, 2.153], [6.145, 4.403, 7.208], [8.023, 11.184, 0.694], [10.515, 10.595, 6.495], [5.501, 1.03, 2.104], [7.934, 0.382, 7.246], [10.809, 1.004, 4.84], [11.39, 0.019, 8.569], [10.3, 5.997, 1.233], [8.142, 12.063, 3.865], [8.854, 1.617, 10.562]], "Si": [[1.213, 2.21, 12.918], [0.461, 4.684, 5.532], [8.89, 1.191, 3.598], [9.176, 12.922, 9.061], [8.795, 9.126, 6.207], [8.388, 5.918, 2.466], [7.208, 6.049, 6.008], [2.518, 7.293, 0.079], [7.019, 2.247, 0.951], [9.393, 12.454, 5.742], [2.842, 11.294, 6.355]]}}, "structure_relaxed_by_dft": {"cubic_cell_side_angstrom": 13.015, "positions_angstrom": {"Ge": [[0.799, 11.449, 0.062], [10.19, 5.581, 8.795], [5.099, 2.598, 4.692], [0.774, 10.076, 2.185], [10.194, 9.884, 0.468], [4.514, 2.051, 10.267], [5.537, 7.258, 4.337], [9.938, 7.586, 12.532], [10.31, 0.094, 0.028], [5.836, 5.943, 12.476], [2.424, 5.116, 12.012], [6.593, 11.576, 11.665], [11.969, 1.297, 10.324], [2.807, 4.049, 7.459], [4.566, 4.549, 10.876], [4.658, 11.878, 8.941], [8.505, 7.008, 7.616], [5.046, 6.061, 8.954], [12.183, 7.093, 11.347], [5.86, 0.984, 12.129], [6.875, 7.77, 9.296], [11.917, 6.836, 2.996], [7.876, 6.774, 11.324], [2.563, 7.364, 5.856], [6.359, 4.56, 1.421], [6.802, 10.225, 8.697], [11.845, 3.692, 9.179], [2.657, 11.91, 11.272], [0.118, 4.803, 11.076], [9.66, 7.691, 4.162], [2.569, 11.78, 3.085]], "Se": [[2.72, 6.523, 8.314], [11.432, 7.616, 9.189], [4.918, 4.98, 3.232], [2.093, 1.388, 10.983], [2.455, 4.836, 5.076], [12.207, 3.364, 12.752], [12.113, 4.355, 3.653], [11.659, 11.05, 11.904], [8.757, 2.054, 1.736], [4.767, 0.205, 6.898], [7.51, 7.92, 2.752], [3.146, 10.236, 7.829], [7.488, 2.469, 5.239], [1.579, 12.614, 5.172], [4.658, 8.051, 12.638], [1.133, 8.549, 11.406], [11.29, 10.032, 2.565], [4.29, 10.498, 4.245], [2.637, 3.635, 0.902], [8.873, 5.264, 4.628], [6.987, 9.731, 6.23], [0.208, 3.49, 7.167], [8.948, 4.741, 10.692], [12.959, 7.27, 5.816], [0.416, 0.52, 1.374], [4.436, 12.176, 0.044], [9.046, 10.294, 9.762], [1.779, 7.791, 1.999], [5.879, 4.559, 7.228], [8.34, 11.478, 0.595], [10.745, 10.407, 6.288], [5.091, 1.147, 2.712], [8.297, 0.052, 7.57], [10.715, 0.901, 4.813], [11.904, 12.617, 8.515], [10.141, 5.77, 1.168], [7.925, 11.992, 4.06], [9.424, 0.984, 10.795]], "Si": [[1.146, 2.172, 0.016], [0.197, 5.054, 5.438], [8.64, 1.131, 3.845], [9.756, 12.369, 9.141], [9.06, 8.842, 6.203], [8.187, 5.727, 2.416], [7.062, 6.11, 5.927], [2.454, 7.378, 12.871], [6.448, 2.118, 1.219], [9.451, 12.233, 5.746], [3.427, 11.612, 6.02]]}}, "run_times": ["a learned potential's quench at 0.5 K/ps in LAMMPS, 4 melts to a run, 4 runs (400 atoms): 4,864 to 7,209 s each on 4 vCPUs (AMD EPYC, Intel Xeon).", "a learned potential's quench of 6 small cells in LAMMPS (79 atoms): 254 s on 4 vCPUs (AMD EPYC).", "r²SCAN-D3 relaxation, 6 runs (79 to 81 atoms): 63 to 226 s each on 16 vCPUs (AMD EPYC, Intel Xeon).", "r²SCAN-D3 single point, 6 runs (79 to 81 atoms): 9 to 20 s each on 16 vCPUs (AMD EPYC, Intel Xeon).", "HSE06 single point, 6 runs (79 to 81 atoms): 21 to 48 s each on 16 vCPUs (AMD EPYC, Intel Xeon)."]}